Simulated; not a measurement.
{"material": "C2/m ZnV₂O₆(001) on P4₂/mnm TiO₂(101)", "family": "junctions of semiconductors and insulators", "design": {"substrate": "TiO2", "film": "ZnV2O6", "fit": 1}, "method": "One abrupt interface between two stoichiometric slabs in vacuum, at 0 K, with the film strained to the substrate. Indices are on the axes of each space group's standard setting. Each crystal was relaxed beforehand in r²SCAN+rVV10 in VASP. The learned potential PET-MAD ranked its faces and endings, and with D3 chose the arrangement, and but for magnetic metals and some other magnets set the film's thinning and inner displacements and each slab's far face, which DFT holds as they are. r²SCAN+rVV10 in our DFT code (PAW, 480 eV, dipole correction) relaxed up to 6 Å on each side of the interface, and the same atoms of each slab alone, for up to three pairs of endings. The values are those of the pair with the highest work of separation less the cost of its two cuts, which is the potential's less what the bare slabs gain in DFT. Band edges are those of the unstrained bulk crystals in HSE06, plus any spin–orbit shift from r²SCAN in VASP, lined up by the atoms' potentials in each slab's middle, and followed to the interface along any field there.", "check_against_measurements": {"summary": "The valence offsets were compared with published measurements on 103 pairs, whatever face was measured, and the conduction offsets on 40, many of them derived from measured gaps. They were 0.91 and 0.93 eV off (root mean square). Half of the valence offsets were within 0.38 eV, but 19 missed by over 1 eV, and the worst by 3.9 eV. Sorted afterwards, those with a face that is said to be made neutral by a partly filled plane, or with a warning of a field, did no better than predicting no change, and those with a gap of over 6 eV were about 1.2 eV off. The work and the dipole are unchecked. About a fifth of the library was added after this comparison: most of its magnets, ordered alloys and semimetals, every crystal of over 24 atoms, and those with Pr, Nd or a noble gas.", "properties": {"valence offset": {"bar": "missed, with a mean error in a change of 0.92 eV, against a bar of 0.35 and 1.76 for predicting no change", "least_change_taken_as_resolved": "0.95 eV"}, "conduction offset": {"bar": "missed, with a mean error in a change of 0.70 eV, against a bar of 0.35 and 1.42 for predicting no change", "least_change_taken_as_resolved": "0.95 eV"}}}, "known_limit": "Our DFT code often warns that a k-mesh, which is shifted off Γ, lacks the crystal's symmetry. For 107 bulk crystals with that warning, the HSE06 gaps were within 0.1 eV of VASP's. Its effect on the slabs is untested.", "warnings": ["Nothing tests how far the two crystals would react in time, or whether this interface could be grown. Other faces, endings or oxygen contents can give very different values."], "caution": "Some of these results are doubtful; see the notes after them.", "substrate": {"formula": "TiO2", "space_group": "P4_2/mnm", "lattice_lengths_A": [4.587, 4.587, 2.957], "face": "(101)", "cells_in_the_ending": 1, "outer_planes_before_relaxing": "O₂, Ti₂ at 0.8 Å, O₂ at 1.5 Å, O₂ at 2.5 Å", "on_the_relaxed_bare_face": "each element's outermost atom lies at a depth of 0.0 Å for O and 0.8 Å for Ti", "hse06_gap_eV": 3.37, "r2scan_rvv10_gap_without_spin_orbit_coupling_eV": 2.21, "spin_orbit_coupling_included": false, "bare_ionisation_energy_eV": 7.53, "bare_electron_affinity_eV": 4.16}, "film": {"formula": "ZnV2O6", "space_group": "C2/m", "lattice_lengths_A": [9.21, 3.495, 6.505], "face": "(001)", "cells_in_the_ending": 1, "outer_planes_before_relaxing": "O, V at 0.5 Å, O at 0.9 Å, O at 2.0 Å", "on_the_relaxed_bare_face": "each element's outermost atom lies at a depth of 0.0 Å for O, 0.6 Å for V and 2.7 Å for Zn", "note": "The lattice lengths are the unstrained crystal's, and the bare levels the strained film's.", "hse06_gap_eV": 3.58, "r2scan_rvv10_gap_without_spin_orbit_coupling_eV": 2.41, "spin_orbit_coupling_included": true, "bare_ionisation_energy_eV": 7.54, "bare_electron_affinity_eV": 3.96}, "fit": "3 cells of ZnV₂O₆(001) on 2 of TiO₂(101), with [130] along [1-1-1], in 50.1 Å² and 204 atoms; the film is strained by +4.1% and −0.4% in the plane and −2.4% along its normal", "values": {"valence_offset_eV": -1.18, "conduction_offset_eV": -0.97, "work_of_separation_J_per_m2": 1.81, "shortest_distance_across_A": 1.87, "interface_dipole_eV": -1.17, "alignment": "staggered (type II), with the lower conduction edge in ZnV₂O₆ and the higher valence edge in TiO₂"}, "standard_errors": {}, "definitions": {"valence_offset_eV": "The film's valence edge less the substrate's.", "conduction_offset_eV": "The film's conduction edge less the substrate's.", "work_of_separation_J_per_m2": "The energy to part the interface into two relaxed slabs, with the film still strained.", "shortest_distance_across_A": "The shortest distance between an atom of the substrate and one of the film.", "interface_dipole_eV": "How far joining raises the film's levels against the substrate's, from where a common vacuum level puts them."}, "search": ["the learned potential PET-MAD, with D3's dispersion, relaxed 32 placings, and has a work of separation of 1.81 J/m² for this one", "TiO₂ ends, before relaxing and in one cell of its face, in O₂, Ti₂ at 0.8 Å, O₂ at 1.5 Å, O₂ at 2.5 Å", "ZnV₂O₆ ends, before relaxing and in one cell of its face, in O, V at 0.5 Å, O at 0.9 Å, O at 2.0 Å"], "other_endings": [], "bonding": "shortest distance across 1.87 Å (V–O, the film's atom first); contacts within 1.17 times their covalent radii and 0.7 Å of both atoms' shortest: V–O 4.0 per nm² at 1.87–1.92 Å, O–Ti 8.0 per nm² at 1.95–2.32 Å", "structure": {"cell_A": [[4.587, 5.458, 0.0], [-4.587, 5.458, 0.0], [0.0, 0.0, 57.6]], "symbols": "O O Ti Ti O O O O Ti Ti O O O O Ti Ti O O O O Ti Ti O O O O Ti Ti O O O O Ti Ti O O O O Ti Ti O O O O Ti Ti O O O O Ti Ti O O O O Ti Ti O O O O Ti Ti O O O O Ti Ti O O O O Ti Ti O O O O Ti Ti O O O O Ti Ti O O O O Ti Ti O O O V O O Zn O O V O O V O O Zn O O V O O V O O Zn O O V O O V O O Zn O O V O O V O O Zn O O V O O V O O Zn O O V O O V O O Zn O O V O O V O O Zn O O V O O V O O Zn O O V O O V O O Zn O O V O O V O O Zn O O V O O V O O Zn O O V O", "substrate_atoms": 96, "positions_from_the_learned_potential_A": [[1.33, 4.52, 7.13], [0.96, 1.8, 7.13], [0.23, 0.34, 7.93], [2.07, 3.07, 7.93], [-1.39, 6.89, 8.57], [-0.9, 9.62, 8.57], [1.37, 2.94, 9.6], [-3.66, 5.67, 9.6], [-0.11, 4.09, 10.28], [-2.19, 6.82, 10.28], [3.21, 5.3, 11.07], [-0.91, 8.03, 11.07], [-3.18, 6.81, 12.04], [0.89, 4.08, 12.04], [-0.0, 2.55, 12.81], [2.29, 5.28, 12.81], [-1.4, 9.19, 13.57], [-0.9, 6.46, 13.57], [1.4, 5.24, 14.54], [0.9, 2.51, 14.54], [0.0, 0.95, 15.3], [2.29, 3.68, 15.3], [-1.4, 7.58, 16.05], [3.69, 4.85, 16.05], [1.4, 3.63, 17.02], [-3.69, 6.36, 17.02], [-0.0, 4.81, 17.78], [-2.29, 7.54, 17.78], [-1.4, 5.98, 18.54], [-0.9, 8.71, 18.54], [1.4, 2.03, 19.51], [0.9, 4.76, 19.51], [0.0, 3.2, 20.27], [-2.29, 5.93, 20.27], [3.2, 4.39, 20.99], [-0.89, 7.1, 21.01], [-3.2, 5.9, 22.0], [0.89, 3.19, 21.98], [0.07, 1.65, 22.79], [2.24, 4.35, 22.8], [-1.37, 8.24, 23.43], [-0.88, 5.47, 23.45], [1.39, 4.33, 24.44], [0.89, 1.65, 24.44], [4.49, 5.35, 25.17], [-2.1, 8.09, 25.22], [-1.37, 6.58, 25.8], [-0.88, 9.4, 25.85], [-3.26, 4.52, 7.13], [0.96, 7.25, 7.13], [0.23, 5.8, 7.93], [-2.52, 3.07, 7.93], [3.2, 6.89, 8.57], [-0.9, 4.16, 8.57], [1.37, 8.4, 9.6], [0.92, 5.67, 9.6], [-0.11, 9.55, 10.28], [2.4, 6.82, 10.28], [-1.38, 5.3, 11.07], [-0.91, 2.57, 11.07], [1.4, 6.81, 12.04], [0.89, 9.53, 12.04], [0.0, 8.01, 12.81], [-2.29, 5.28, 12.81], [-1.4, 3.73, 13.57], [3.69, 6.46, 13.57], [-3.19, 5.24, 14.54], [0.9, 7.97, 14.54], [0.0, 6.41, 15.3], [-2.29, 3.68, 15.3], [-1.4, 2.12, 16.05], [-0.9, 4.85, 16.05], [1.4, 9.09, 17.02], [0.9, 6.36, 17.02], [0.0, 10.27, 17.78], [2.29, 7.54, 17.78], [3.19, 5.98, 18.54], [-0.9, 3.25, 18.54], [1.4, 7.49, 19.51], [-3.69, 4.76, 19.51], [0.0, 8.66, 20.27], [2.29, 5.93, 20.27], [-1.42, 4.39, 21.02], [-0.9, 1.68, 21.0], [1.4, 5.91, 21.99], [0.9, 8.63, 22.0], [-0.02, 7.03, 22.73], [-2.34, 4.35, 22.72], [-1.44, 2.78, 23.51], [3.68, 5.54, 23.49], [-3.14, 4.34, 24.54], [0.89, 7.01, 24.5], [-0.13, 5.32, 25.26], [2.24, 8.09, 25.1], [3.28, 6.79, 26.0], [-0.86, 3.74, 26.07], [-0.3, 6.55, 50.47], [-0.51, 4.85, 49.9], [2.52, 6.63, 49.4], [0.42, 4.79, 48.52], [1.51, 6.4, 47.78], [2.79, 4.86, 47.12], [0.65, 6.64, 46.09], [-1.01, 6.67, 45.68], [-1.24, 4.85, 45.23], [1.99, 4.83, 44.41], [1.74, 6.66, 43.97], [0.08, 6.71, 43.58], [2.5, 6.59, 42.5], [-0.88, 6.67, 41.89], [0.31, 4.89, 41.28], [2.74, 4.79, 40.22], [1.08, 4.83, 39.81], [0.83, 6.66, 39.38], [-0.53, 4.83, 38.56], [-0.78, 6.66, 38.12], [2.14, 4.89, 37.72], [-0.02, 6.59, 36.65], [1.19, 4.85, 36.04], [2.38, 6.71, 35.43], [0.22, 4.79, 34.36], [3.15, 6.65, 33.96], [2.9, 4.85, 33.52], [1.61, 6.63, 32.62], [1.34, 4.77, 32.23], [-0.32, 4.89, 31.79], [2.1, 4.51, 30.81], [-1.16, 1.68, 30.17], [-0.37, 7.01, 29.18], [2.25, 6.29, 28.96], [0.96, 6.8, 28.08], [0.77, 5.6, 26.95], [-0.3, 10.19, 50.47], [-0.51, 8.49, 49.9], [-2.07, 4.81, 49.4], [0.42, 8.43, 48.52], [-3.08, 4.58, 47.78], [-1.8, 3.04, 47.12], [-3.94, 4.82, 46.09], [3.58, 4.85, 45.68], [-1.24, 8.48, 45.23], [1.99, 8.46, 44.41], [-2.85, 4.84, 43.97], [0.08, 10.34, 43.58], [-2.09, 4.77, 42.5], [3.71, 4.85, 41.89], [0.31, 8.53, 41.28], [-1.85, 2.97, 40.22], [1.08, 8.46, 39.81], [-3.75, 4.85, 39.38], [-0.53, 8.46, 38.56], [3.81, 4.84, 38.12], [-2.44, 3.07, 37.72], [-0.02, 10.23, 36.65], [1.19, 8.49, 36.04], [-2.21, 4.89, 35.43], [0.22, 8.43, 34.36], [-1.44, 4.83, 33.96], [-1.68, 3.03, 33.52], [-3.01, 4.88, 32.63], [1.33, 8.46, 32.25], [-0.33, 8.47, 31.9], [-2.5, 3.02, 30.8], [-1.15, 5.5, 30.21], [-0.1, 9.88, 29.16], [-2.08, 4.83, 28.74], [-3.52, 4.53, 28.0], [1.3, 8.36, 27.2], [-0.3, 2.91, 50.47], [-0.51, 1.21, 49.9], [-2.07, 8.45, 49.4], [0.42, 1.15, 48.52], [1.51, 2.76, 47.78], [-1.8, 6.67, 47.12], [0.65, 3.0, 46.09], [-1.01, 3.03, 45.68], [3.35, 6.66, 45.23], [-2.6, 6.65, 44.41], [1.74, 3.02, 43.97], [0.08, 3.07, 43.58], [-2.09, 8.41, 42.5], [-0.88, 3.03, 41.89], [0.31, 1.26, 41.28], [-1.85, 6.61, 40.22], [-3.51, 6.65, 39.81], [0.83, 3.03, 39.38], [-0.53, 1.19, 38.56], [-0.78, 3.02, 38.12], [-2.44, 6.71, 37.72], [-0.02, 2.95, 36.65], [-3.4, 6.67, 36.04], [2.38, 3.08, 35.43], [0.22, 1.15, 34.36], [-1.44, 8.46, 33.96], [-1.68, 6.66, 33.52], [1.48, 3.0, 32.8], [-3.27, 6.68, 32.27], [-0.33, 1.22, 31.81], [-2.48, 6.91, 30.8], [-1.21, 8.58, 30.13], [-0.32, 2.54, 28.64], [1.51, 2.92, 26.88], [-0.04, 2.35, 27.03], [-3.88, 5.91, 26.98]], "relaxed_positions_A": [[1.33, 4.52, 7.13], [0.96, 1.8, 7.13], [0.23, 0.34, 7.93], [2.07, 3.07, 7.93], [-1.39, 6.89, 8.57], [-0.9, 9.62, 8.57], [1.37, 2.94, 9.6], [-3.66, 5.67, 9.6], [-0.11, 4.09, 10.28], [-2.19, 6.82, 10.28], [3.21, 5.3, 11.07], [-0.91, 8.03, 11.07], [-3.18, 6.81, 12.04], [0.89, 4.08, 12.04], [0.0, 2.55, 12.81], [2.29, 5.28, 12.81], [-1.4, 9.19, 13.57], [-0.9, 6.46, 13.57], [1.4, 5.24, 14.54], [0.9, 2.51, 14.54], [0.0, 0.95, 15.3], [2.29, 3.68, 15.3], [-1.4, 7.58, 16.05], [3.69, 4.85, 16.05], [1.4, 3.63, 17.02], [-3.69, 6.36, 17.02], [0.0, 4.81, 17.78], [-2.29, 7.54, 17.78], [-1.4, 5.98, 18.54], [-0.9, 8.71, 18.54], [1.4, 2.03, 19.51], [0.9, 4.76, 19.51], [0.0, 3.2, 20.27], [-2.29, 5.93, 20.27], [3.2, 4.39, 21.01], [-0.89, 7.1, 21.02], [-3.2, 5.9, 22.0], [0.89, 3.18, 21.99], [0.06, 1.64, 22.79], [2.24, 4.35, 22.79], [-1.38, 8.24, 23.44], [-0.88, 5.47, 23.46], [1.38, 4.32, 24.44], [0.89, 1.64, 24.46], [4.49, 5.35, 25.19], [-2.09, 8.08, 25.23], [-1.36, 6.57, 25.81], [-0.89, 9.4, 25.88], [-3.26, 4.52, 7.13], [0.96, 7.25, 7.13], [0.23, 5.8, 7.93], [-2.52, 3.07, 7.93], [3.2, 6.89, 8.57], [-0.9, 4.16, 8.57], [1.37, 8.4, 9.6], [0.92, 5.67, 9.6], [-0.11, 9.55, 10.28], [2.4, 6.82, 10.28], [-1.38, 5.3, 11.07], [-0.91, 2.57, 11.07], [1.4, 6.81, 12.04], [0.89, 9.53, 12.04], [0.0, 8.01, 12.81], [-2.29, 5.28, 12.81], [-1.4, 3.73, 13.57], [3.69, 6.46, 13.57], [-3.19, 5.24, 14.54], [0.9, 7.97, 14.54], [0.0, 6.41, 15.3], [-2.29, 3.68, 15.3], [-1.4, 2.12, 16.05], [-0.9, 4.85, 16.05], [1.4, 9.09, 17.02], [0.9, 6.36, 17.02], [0.0, 10.27, 17.78], [2.29, 7.54, 17.78], [3.19, 5.98, 18.54], [-0.9, 3.25, 18.54], [1.4, 7.49, 19.51], [-3.69, 4.76, 19.51], [0.0, 8.66, 20.27], [2.29, 5.93, 20.27], [-1.41, 4.39, 21.03], [-0.9, 1.68, 21.02], [1.4, 5.9, 22.0], [0.9, 8.62, 22.01], [0.0, 7.05, 22.73], [-2.31, 4.37, 22.73], [-1.44, 2.78, 23.52], [3.68, 5.54, 23.51], [-3.14, 4.34, 24.56], [0.9, 7.0, 24.51], [-0.11, 5.3, 25.25], [2.23, 8.1, 25.12], [3.29, 6.8, 26.02], [-0.88, 3.74, 26.1], [-0.31, 6.53, 50.48], [-0.51, 4.83, 49.9], [2.52, 6.61, 49.4], [0.42, 4.77, 48.52], [1.5, 6.38, 47.79], [2.78, 4.83, 47.12], [0.65, 6.62, 46.09], [-1.01, 6.65, 45.68], [-1.24, 4.82, 45.23], [1.98, 4.8, 44.41], [1.73, 6.64, 43.98], [0.07, 6.68, 43.58], [2.5, 6.57, 42.51], [-0.88, 6.65, 41.9], [0.31, 4.87, 41.29], [2.74, 4.76, 40.22], [1.08, 4.8, 39.82], [0.83, 6.64, 39.38], [-0.54, 4.8, 38.56], [-0.78, 6.64, 38.12], [2.14, 4.86, 37.73], [-0.02, 6.57, 36.65], [1.18, 4.83, 36.04], [2.38, 6.69, 35.43], [0.22, 4.76, 34.37], [3.15, 6.62, 33.97], [2.9, 4.82, 33.53], [1.61, 6.6, 32.63], [1.33, 4.75, 32.23], [-0.32, 4.87, 31.79], [2.09, 4.47, 30.82], [-1.15, 1.67, 30.16], [-0.36, 7.01, 29.18], [2.25, 6.27, 28.97], [0.97, 6.78, 28.07], [0.79, 5.57, 26.96], [-0.31, 10.17, 50.48], [-0.51, 8.46, 49.9], [-2.07, 4.79, 49.4], [0.42, 8.41, 48.52], [-3.08, 4.56, 47.79], [-1.8, 3.01, 47.12], [-3.94, 4.8, 46.09], [3.58, 4.83, 45.68], [-1.24, 8.46, 45.23], [1.98, 8.44, 44.41], [-2.85, 4.82, 43.98], [0.07, 10.32, 43.58], [-2.09, 4.75, 42.51], [3.7, 4.83, 41.9], [0.31, 8.51, 41.29], [-1.85, 2.95, 40.22], [1.08, 8.44, 39.82], [-3.76, 4.82, 39.38], [-0.54, 8.44, 38.56], [3.8, 4.82, 38.12], [-2.45, 3.05, 37.73], [-0.02, 10.2, 36.65], [1.18, 8.47, 36.04], [-2.21, 4.87, 35.43], [0.22, 8.4, 34.37], [-1.44, 4.8, 33.97], [-1.69, 3.0, 33.53], [-3.0, 4.85, 32.65], [1.32, 8.44, 32.25], [-0.34, 8.44, 31.9], [-2.51, 3.0, 30.8], [-1.13, 5.5, 30.2], [-0.11, 9.88, 29.17], [-2.07, 4.8, 28.74], [-3.52, 4.53, 28.01], [1.27, 8.35, 27.21], [-0.31, 2.89, 50.48], [-0.51, 1.19, 49.9], [-2.07, 8.43, 49.4], [0.42, 1.13, 48.52], [1.5, 2.74, 47.79], [-1.8, 6.65, 47.12], [0.65, 2.98, 46.09], [-1.01, 3.01, 45.68], [3.35, 6.64, 45.23], [-2.6, 6.62, 44.41], [1.73, 3.0, 43.98], [0.07, 3.05, 43.58], [-2.09, 8.39, 42.51], [-0.88, 3.01, 41.9], [0.31, 1.23, 41.29], [-1.85, 6.58, 40.22], [-3.51, 6.62, 39.82], [0.83, 3.0, 39.38], [-0.54, 1.17, 38.56], [-0.78, 3.0, 38.12], [-2.45, 6.68, 37.73], [-0.02, 2.93, 36.65], [-3.4, 6.65, 36.04], [2.38, 3.05, 35.43], [0.22, 1.13, 34.37], [-1.44, 8.44, 33.97], [-1.69, 6.64, 33.53], [1.47, 2.98, 32.82], [-3.28, 6.65, 32.27], [-0.34, 1.19, 31.81], [-2.49, 6.87, 30.81], [-1.2, 8.56, 30.12], [-0.3, 2.55, 28.67], [1.51, 2.92, 26.89], [-0.04, 2.37, 27.05], [-3.86, 5.91, 26.99]], "largest_force_eV_per_A": 0.061}, "notes_on_the_results": {"warnings": ["The joined cell has rearranged, moving an atom of O in ZnV₂O₆ by 1.8 Å, and another search could end elsewhere.", "The crystals have begun to react or mix, and the values include that. These atoms have lost at least half of their shortest bonds to their own crystal, and are bonded to the other: 1 O of ZnV₂O₆ (from V to Ti) and 1 O of ZnV₂O₆ (from Zn to Ti)."]}, "run_times": ["structure search with the learned potential PET-MAD and D3 (204 atoms): 463 s on 16 vCPUs (AMD EPYC).", "r²SCAN+rVV10 potentials and edges of a bulk crystal in our DFT code, 2 runs (6 to 9 atoms): 4 to 8 s each on 16 vCPUs (AMD EPYC).", "HSE06 band edges of a bulk crystal in our DFT code, 2 runs (6 to 9 atoms): 6 to 9 s each on 16 vCPUs (AMD EPYC).", "r²SCAN+rVV10 relaxation of a slab in our DFT code, 3 runs (96 to 204 atoms): 35 to 235 s each on 16 vCPUs (AMD EPYC).", "r²SCAN+rVV10 single point of a slab in our DFT code, 3 runs (96 to 204 atoms): 46 to 350 s each on 16 vCPUs (AMD EPYC, Intel Xeon)."]}